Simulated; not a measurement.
{"formula": "Sr3MgPdO6", "space_group": "R-3c", "property": "lattice thermal conductivity", "of": {"temperature_K": 300}, "method": {"name": "the phonons' Boltzmann equation with three-phonon, four-phonon and isotope scattering, and wave-like tunnelling between branches, on forces from r²SCAN", "program": "The DFT code, phono3py 4.13 and FourPhonon 1.3, with our own scripts for the force constants", "known_error": "In our test of r²SCAN near 300 K on 44 crystals that are bonded in three dimensions, it lay typically 13% above single crystals' measured values and 50% above polycrystals', and one in ten was off by a factor of 2."}, "notes": ["The crystal is taken as perfectly ordered, and any mixing of its elements on one kind of site, as in a solid solution, would usually lower the conductivity, and greatly if their masses differ widely.", "The conductivity is a mean over directions, for the perfect lattice as it is at 0 K, whether or not that survives to this temperature.", "The force constants were fitted to the forces in 64 randomly displaced supercells, with Born charges found by perturbation theory with r²SCAN.", "The strongest bonds set the cubic forces' share, which says little of a loosely held atom.", "The carriers' medians are weighted by the heat that each mode carries, and that of the free path needn't be the product of the other two. These medians follow whichever modes still carry the heat, so more scattering can raise them.", "Branches are counted from the lowest at each wavevector.", "The phonons' mesh has 375 wavevectors, and a listed mode's share of the heat is that of all its equivalent wavevectors together. The modes nearest Γ also stand for the longer waves that the mesh misses, so their shares, and those of the lowest frequencies, depend on the mesh.", "Tunnelling between branches is in the conductivity, and is left out of the shares of the heat and of the medians.", "Wavevectors q are in the reciprocal axes of the conventional cell.", "The remaining notes are on the crystal's structure and ground state.", "In our tests on compounds of Rh, Ir, Pd, Pt or Au with oxygen or a halogen, the gap in r²SCAN was typically 30 to 50% narrower than HSE06's, which may itself be too wide."], "values": {"conductivity_W_per_m_K": 5.3, "conductivity_by_axis_W_per_m_K": {"a": 4.7, "b": 4.7, "c": 6.6}, "isotopically_pure_conductivity_W_per_m_K": 5.4, "conductivity_in_100_nm_grains_W_per_m_K": 3.9, "conductivity_by_axis_within_one_100_nm_grain_W_per_m_K": {"a": 3.4, "b": 3.4, "c": 5.0}, "frequency_below_which_heat_is_carried_in_100_nm_grains_cm-1": {"50%": 88, "90%": 219}, "percent_of_heat_by_the_lowest_three_branches_in_100_nm_grains": 59, "lattice_thermal_diffusivity_mm2_per_s": 2.1, "isochoric_heat_capacity_MJ_per_m3_K": 2.52, "heat_carriers": {"median_free_path_nm": 28, "median_speed_km_per_s": 3.3, "median_lifetime_ps": 7.2, "percent_of_heat_capacity_that_carries_half_the_heat": 0.97}, "frequency_below_which_heat_is_carried_cm-1": {"50%": 72, "90%": 194}, "percent_of_heat_by_frequency_cm-1": {"0 to 50": 31, "50 to 100": 38, "100 to 150": 12, "150 to 200": 9, "200 to 250": 4, "250 to 300": 1, "300 to 350": 2, "over 350": 3}, "percent_of_heat_by_branch": {"1": 19, "2": 24, "3": 26, "4": 3, "5": 1, "6": 1, "7 to 66": 26}, "modes_that_carry_the_most_heat": [{"branch": 3, "at": "q = (1/5, 0, 0)", "equivalent_wavevectors": 6, "frequency_cm-1": 49, "speed_km_per_s": 6.0, "lifetime_ps": 22, "percent_of_heat": 7.1}, {"branch": 3, "at": "q = (0, 0, 1/5)", "equivalent_wavevectors": 2, "frequency_cm-1": 40, "speed_km_per_s": 6.5, "lifetime_ps": 37, "percent_of_heat": 3.5}, {"branch": 2, "at": "q = (1/5, 0, 0)", "equivalent_wavevectors": 6, "frequency_cm-1": 28, "speed_km_per_s": 3.5, "lifetime_ps": 29, "percent_of_heat": 3.1}, {"branch": 2, "at": "q = (0, 1/5, 1/5)", "equivalent_wavevectors": 6, "frequency_cm-1": 39, "speed_km_per_s": 3.8, "lifetime_ps": 29, "percent_of_heat": 2.9}, {"branch": 2, "at": "q = (1/5, 0, 1/5)", "equivalent_wavevectors": 6, "frequency_cm-1": 38, "speed_km_per_s": 3.8, "lifetime_ps": 28, "percent_of_heat": 2.9}, {"branch": 3, "at": "q = (0, 1/5, 1/5)", "equivalent_wavevectors": 6, "frequency_cm-1": 58, "speed_km_per_s": 5.6, "lifetime_ps": 12, "percent_of_heat": 2.7}, {"branch": 3, "at": "q = (1/5, 0, 1/5)", "equivalent_wavevectors": 6, "frequency_cm-1": 60, "speed_km_per_s": 5.7, "lifetime_ps": 11, "percent_of_heat": 2.5}, {"branch": 1, "at": "q = (1/5, 0, 0)", "equivalent_wavevectors": 6, "frequency_cm-1": 26, "speed_km_per_s": 3.2, "lifetime_ps": 27, "percent_of_heat": 2.5}], "heat_capacity_weighted_anharmonic_linewidth_percent_of_frequency": 1.9, "cubic_forces_at_classical_thermal_displacements_percent_of_harmonic": 14, "four_phonon_percent_of_heat_carrying_phonons_scattering": 5, "tunnelling_percent_of_conductivity": 9}, "structure": {"cell": {"a": 9.635, "c": 11.014}, "sites": [["Sr", "18e", 0.3667, 0, 0.25], ["Mg", "6a", 0, 0, 0.25], ["Pd", "6b", 0, 0, 0], ["O", "36f", 0.0218, 0.1726, 0.3851]], "relaxed_in": "r²SCAN", "starting_structure": "a guess, made by putting other elements into another crystal's structure, and relaxing or resizing it with learned potentials"}, "ground_state": {"method": "r²SCAN", "program": "dft", "energy_above_hull_meV_per_atom": 0, "magnetic_order": "none"}, "notes_on_the_results": {"notes": ["The conductivity would be 5% higher without four-phonon scattering, and unchanged in the relaxation-time approximation.", "Our own correction for the longest sound waves, which phono3py's mesh samples poorly, gives 13% of the conductivity.", "The grains' walls are taken to scatter every phonon. The conductivity in grains includes 0.46 W/(m K) of tunnelling, which was calculated again with the walls' scattering added to the modes' widths. The values by axis within one grain include tunnelling.", "Tunnelling isn't calculated again for the mean values without four-phonon scattering and with one isotope of each element, but is held at 0.46 W/(m K).", "By the fitted force constants, the lowest optical mode at Γ is 118 cm⁻¹, moving the atoms mostly along c, with 99% of its kinetic energy on Sr; and the lowest mode of the waves that double the cell, at q = (1/2, 0, 1/2), is 79 cm⁻¹, moving the atoms mostly perpendicular to c, with 64% of its kinetic energy on Sr, 16% on Pd and 16% on O. A mode can be low because its atoms are heavy, so these shares needn't show which atom is held most loosely.", "A separate calculation of its harmonic spectrum, by frozen waves, found no imaginary mode at its own wavevectors."]}, "run_times": {"this_property": ["Drawing of randomly displaced supercells: 2 s on 4 vCPUs (AMD EPYC).", "r²SCAN single point, 56 runs: from 10 s (110 atoms, 2 k-points) to 34 s (110 atoms, 4 k-points) on 16 vCPUs, summing to 15 min.", "r²SCAN single point, 12 runs (66 atoms, 4 k-points): 18 to 22 s each on 4 vCPUs (AMD EPYC), summing to 4.0 min.", "r²SCAN DFPT permittivity and Born charges with their ground state (22 atoms, 54 k-points, further k-points of its own for the field's response): 24 s on 16 vCPUs (AMD EPYC).", "phono3py and FourPhonon, phonon Boltzmann transport with three-phonon scattering and randomly sampled four-phonon processes, after a fit of force constants to given forces (22 atoms, 375 three-phonon q-points): 5.6 min on 16 vCPUs (AMD EPYC).", "Together these used 5.9 vCPU-hours."]}}